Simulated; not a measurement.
{"material": "Im-3 IrP₃(110) on Fm-3m Li₂Se(110)", "family": "junctions of semiconductors and insulators", "design": {"substrate": "Li2Se", "film": "IrP3", "fit": 1}, "method": "One abrupt interface between two stoichiometric slabs in vacuum, at 0 K, with the film strained to the substrate. Indices are on the axes of each space group's standard setting. Each crystal was relaxed beforehand in r²SCAN+rVV10 in VASP. The learned potential PET-MAD ranked its faces and endings, and with D3 chose the arrangement, and but for magnetic metals and some other magnets set the film's thinning and inner displacements and each slab's far face, which DFT holds as they are. r²SCAN+rVV10 in our DFT code (PAW, 480 eV, dipole correction) relaxed up to 6 Å on each side of the interface, and the same atoms of each slab alone, for up to three pairs of endings. The values are those of the pair with the highest work of separation less the cost of its two cuts, which is the potential's less what the bare slabs gain in DFT. Band edges are those of the unstrained bulk crystals in HSE06, plus any spin–orbit shift from r²SCAN in VASP, lined up by the atoms' potentials in each slab's middle, and followed to the interface along any field there.", "check_against_measurements": {"summary": "The valence offsets were compared with published measurements on 103 pairs, whatever face was measured, and the conduction offsets on 40, many of them derived from measured gaps. They were 0.91 and 0.93 eV off (root mean square). Half of the valence offsets were within 0.38 eV, but 19 missed by over 1 eV, and the worst by 3.9 eV. Sorted afterwards, those with a face that is said to be made neutral by a partly filled plane, or with a warning of a field, did no better than predicting no change, and those with a gap of over 6 eV were about 1.2 eV off. The work and the dipole are unchecked. About a fifth of the library was added after this comparison: most of its magnets, ordered alloys and semimetals, every crystal of over 24 atoms, and those with Pr, Nd or a noble gas.", "properties": {"valence offset": {"bar": "missed, with a mean error in a change of 0.92 eV, against a bar of 0.35 and 1.76 for predicting no change", "least_change_taken_as_resolved": "0.95 eV"}, "conduction offset": {"bar": "missed, with a mean error in a change of 0.70 eV, against a bar of 0.35 and 1.42 for predicting no change", "least_change_taken_as_resolved": "0.95 eV"}}}, "known_limit": "Our DFT code often warns that a k-mesh, which is shifted off Γ, lacks the crystal's symmetry. For 107 bulk crystals with that warning, the HSE06 gaps were within 0.1 eV of VASP's. Its effect on the slabs is untested.", "warnings": ["Nothing tests how far the two crystals would react in time, or whether this interface could be grown. Other faces, endings or oxygen contents can give very different values."], "caution": "Some of these results are doubtful; see the notes after them.", "substrate": {"formula": "Li2Se", "space_group": "Fm-3m", "lattice_lengths_A": [5.954, 5.954, 5.954], "face": "(110)", "cells_in_the_ending": 1, "outer_planes_before_relaxing": "Li₂Se, Li₂Se at 2.1 Å", "on_the_relaxed_bare_face": "each element's outermost atom lies at a depth of 0.0 Å for Se and 0.1 Å for Li", "hse06_gap_eV": 3.68, "r2scan_rvv10_gap_without_spin_orbit_coupling_eV": 3.4, "spin_orbit_coupling_included": true, "bare_ionisation_energy_eV": 5.78, "bare_electron_affinity_eV": 2.1}, "film": {"formula": "IrP3", "space_group": "Im-3", "lattice_lengths_A": [8.019, 8.019, 8.019], "face": "(110)", "cells_in_the_ending": 1, "outer_planes_before_relaxing": "Ir, P₂ at 0.8 Å, P at 1.2 Å, P₂ at 2.0 Å (the cut goes through a plane of Ir₂, and leaves it partly filled, with Ir)", "on_the_relaxed_bare_face": "each element's outermost atom lies at a depth of 0.0 Å for Ir and 0.5 Å for P", "note": "The lattice lengths are the unstrained crystal's, and the bare levels the strained film's.", "hse06_gap_eV": 0.7, "r2scan_rvv10_gap_without_spin_orbit_coupling_eV": 0.28, "spin_orbit_coupling_included": true, "bare_ionisation_energy_eV": 4.22, "bare_electron_affinity_eV": 3.53}, "fit": "1 cell of IrP₃(110) on 2 of Li₂Se(110), with [1-11] along [1-1-2], in 50.1 Å² and 118 atoms; the film is strained by +5.0% and +5.0% in the plane and −2.8% along its normal", "values": {"valence_offset_eV": 2.43, "conduction_offset_eV": -0.55, "work_of_separation_J_per_m2": 1.03, "shortest_distance_across_A": 2.48, "interface_dipole_eV": 0.88, "alignment": "straddling (type I), with the lower conduction edge in IrP₃ and the higher valence edge in IrP₃"}, "standard_errors": {}, "definitions": {"valence_offset_eV": "The film's valence edge less the substrate's.", "conduction_offset_eV": "The film's conduction edge less the substrate's.", "work_of_separation_J_per_m2": "The energy to part the interface into two relaxed slabs, with the film still strained.", "shortest_distance_across_A": "The shortest distance between an atom of the substrate and one of the film.", "interface_dipole_eV": "How far joining raises the film's levels against the substrate's, from where a common vacuum level puts them."}, "search": ["the learned potential PET-MAD, with D3's dispersion, relaxed 32 placings, and has a work of separation of 1.08 J/m² for this one", "Li₂Se ends, before relaxing and in one cell of its face, in Li₂Se, Li₂Se at 2.1 Å", "IrP₃ ends, before relaxing and in one cell of its face, in Ir, P₂ at 0.8 Å, P at 1.2 Å, P₂ at 2.0 Å (the cut goes through a plane of Ir₂, and leaves it partly filled, with Ir)"], "other_endings": [], "bonding": "shortest distance across 2.48 Å (P–Li, the film's atom first); contacts within 1.17 times their covalent radii and 0.7 Å of both atoms' shortest: P–Li 8.0 per nm² at 2.48–2.65 Å, Ir–Se 4.0 per nm² at 2.60–2.80 Å, Ir–Li 4.0 per nm² at 3.01–3.04 Å", "structure": {"cell_A": [[4.21, 5.954, 0.0], [-4.21, 5.954, 0.0], [0.0, 0.0, 53.76]], "symbols": "Li Li Se Li Li Se Li Li Se Li Li Se Li Li Se Li Li Se Li Li Se Li Li Se Li Li Se Li Li Se Li Li Se Li Li Se Li Li Se Li Li Se Li Li Se Li Li Se Li Li Se Li Li Se Ir P P P P P P Ir Ir P P P P P P Ir Ir P P P P P P Ir Ir P P P P P P Ir Ir P P P P P P Ir Ir P P P P P P Ir Ir P P P P P P Ir Ir P P P P P P Ir", "substrate_atoms": 54, "positions_from_the_learned_potential_A": [[-2.1, 7.28, 7.06], [2.11, 4.63, 7.05], [-4.21, 5.95, 6.95], [0.0, 4.49, 9.04], [-0.0, 1.46, 9.04], [-2.1, 8.93, 9.0], [-2.1, 7.44, 11.13], [2.11, 4.47, 11.13], [-4.21, 5.95, 11.15], [0.0, 4.47, 13.23], [0.0, 1.49, 13.23], [2.1, 2.98, 13.23], [-2.1, 7.44, 15.33], [2.1, 4.47, 15.33], [0.0, 0.0, 15.33], [0.0, 4.47, 17.44], [0.0, 1.49, 17.44], [2.1, 2.98, 17.44], [-2.12, 7.46, 19.53], [2.11, 4.46, 19.47], [4.2, 5.95, 19.58], [-0.13, 4.44, 21.67], [0.02, 1.57, 21.66], [2.1, 3.06, 21.58], [-2.11, 7.73, 23.79], [2.13, 5.57, 22.25], [4.04, 6.04, 23.74], [2.11, 7.28, 7.06], [-2.1, 4.63, 7.05], [0.0, 5.95, 6.95], [0.0, 10.44, 9.04], [-0.0, 7.42, 9.04], [-2.1, 2.98, 9.0], [2.11, 7.44, 11.13], [-2.1, 4.47, 11.13], [0.0, 5.95, 11.15], [0.0, 10.42, 13.23], [-0.0, 7.44, 13.23], [2.1, 8.93, 13.23], [2.1, 7.44, 15.33], [-2.1, 4.47, 15.33], [0.0, 5.95, 15.33], [0.0, 10.42, 17.44], [-0.0, 7.44, 17.44], [2.1, 8.93, 17.44], [2.12, 7.46, 19.51], [-2.11, 4.46, 19.54], [0.01, 5.96, 19.54], [0.18, 10.4, 21.78], [-0.0, 7.59, 21.5], [-2.08, 2.96, 21.64], [2.06, 7.8, 24.01], [-2.11, 4.9, 24.48], [0.11, 6.15, 23.54], [-2.28, 4.84, 46.81], [-1.36, 6.79, 46.29], [0.79, 6.4, 46.22], [-0.13, 10.72, 45.9], [-1.4, 3.96, 45.02], [0.85, 4.16, 45.08], [-0.23, 0.56, 44.41], [1.86, 7.77, 44.35], [-2.32, 7.82, 44.36], [-0.22, 9.02, 44.29], [0.9, 5.79, 43.48], [-1.42, 5.82, 43.49], [-0.26, 10.73, 42.76], [0.97, 2.72, 42.36], [-1.48, 2.71, 42.36], [1.85, 4.85, 41.58], [-2.36, 4.85, 41.58], [2.73, 6.98, 40.83], [-3.25, 6.97, 40.83], [-0.25, 4.9, 40.42], [2.79, 3.96, 39.62], [0.89, 9.91, 39.63], [-0.25, 6.58, 38.87], [-2.36, 7.82, 38.83], [1.85, 7.83, 38.83], [-0.26, 3.12, 38.79], [-3.31, 5.73, 38.03], [2.8, 5.74, 38.03], [-0.25, 4.8, 37.24], [0.96, 8.67, 36.82], [-1.47, 8.68, 36.83], [-2.36, 4.85, 36.07], [1.85, 4.85, 36.07], [-1.48, 6.98, 35.32], [0.96, 6.97, 35.31], [-0.25, 10.85, 34.9], [-1.42, 3.96, 34.11], [0.89, 3.95, 34.12], [-0.25, 0.62, 33.36], [1.85, 7.82, 33.31], [-2.36, 7.83, 33.31], [-0.26, 9.08, 33.27], [0.9, 5.73, 32.52], [-1.41, 5.74, 32.51], [-0.25, 10.76, 31.73], [0.96, 2.71, 31.31], [-1.47, 2.73, 31.31], [1.84, 4.84, 30.56], [-2.36, 4.85, 30.57], [2.73, 6.98, 29.79], [-3.23, 6.97, 29.77], [-0.26, 4.92, 29.39], [-1.45, 9.84, 28.63], [0.88, 9.84, 28.7], [-0.23, 6.62, 27.82], [-2.32, 7.87, 27.77], [1.85, 7.89, 27.8], [-0.21, 3.16, 27.77], [-3.4, 5.43, 27.05], [2.78, 5.7, 27.06], [-0.15, 4.84, 26.3], [0.81, 9.23, 25.98], [-1.42, 8.98, 25.81], [1.84, 5.03, 25.18]], "relaxed_positions_A": [[-2.1, 7.28, 7.06], [2.11, 4.63, 7.05], [-4.21, 5.95, 6.95], [0.0, 4.49, 9.04], [-0.0, 1.46, 9.04], [-2.1, 8.93, 9.0], [-2.1, 7.44, 11.13], [2.11, 4.47, 11.13], [-4.21, 5.95, 11.15], [0.0, 4.47, 13.23], [0.0, 1.49, 13.23], [2.1, 2.98, 13.23], [-2.1, 7.44, 15.33], [2.1, 4.47, 15.33], [0.0, 0.0, 15.33], [0.0, 4.47, 17.44], [0.0, 1.49, 17.44], [2.1, 2.98, 17.44], [-2.12, 7.45, 19.54], [2.11, 4.45, 19.49], [4.2, 5.94, 19.6], [-0.13, 4.43, 21.68], [0.03, 1.56, 21.67], [2.11, 3.06, 21.6], [-2.13, 7.72, 23.79], [2.14, 5.59, 22.26], [4.03, 6.05, 23.79], [2.11, 7.28, 7.06], [-2.1, 4.63, 7.05], [0.0, 5.95, 6.95], [0.0, 10.44, 9.04], [-0.0, 7.42, 9.04], [-2.1, 2.98, 9.0], [2.11, 7.44, 11.13], [-2.1, 4.47, 11.13], [0.0, 5.95, 11.15], [0.0, 10.42, 13.23], [0.0, 7.44, 13.23], [2.1, 8.93, 13.23], [2.1, 7.44, 15.33], [-2.1, 4.47, 15.33], [0.0, 5.95, 15.33], [0.0, 10.42, 17.44], [0.0, 7.44, 17.44], [2.1, 8.93, 17.44], [2.13, 7.46, 19.51], [-2.11, 4.45, 19.55], [0.01, 5.96, 19.54], [0.2, 10.39, 21.84], [0.01, 7.59, 21.53], [-2.07, 2.94, 21.62], [2.07, 7.84, 24.05], [-2.12, 4.93, 24.58], [0.12, 6.14, 23.57], [-2.29, 4.85, 46.86], [-1.37, 6.8, 46.34], [0.78, 6.41, 46.28], [-0.13, 10.73, 45.95], [-1.41, 3.97, 45.08], [0.84, 4.18, 45.13], [-0.24, 0.58, 44.46], [1.85, 7.78, 44.4], [-2.33, 7.83, 44.42], [-0.23, 9.03, 44.34], [0.89, 5.8, 43.54], [-1.43, 5.83, 43.54], [-0.26, 10.74, 42.81], [0.96, 2.73, 42.42], [-1.48, 2.72, 42.42], [1.84, 4.86, 41.64], [-2.37, 4.86, 41.64], [2.72, 7.0, 40.89], [-3.26, 6.98, 40.88], [-0.26, 4.91, 40.47], [2.78, 3.97, 39.68], [0.88, 9.92, 39.68], [-0.26, 6.59, 38.92], [-2.37, 7.84, 38.88], [1.84, 7.84, 38.88], [-0.27, 3.14, 38.84], [-3.31, 5.75, 38.08], [2.79, 5.75, 38.08], [-0.26, 4.82, 37.29], [0.95, 8.68, 36.87], [-1.48, 8.7, 36.88], [-2.37, 4.86, 36.12], [1.84, 4.86, 36.12], [-1.49, 7.0, 35.37], [0.95, 6.98, 35.37], [-0.26, 10.86, 34.96], [-1.43, 3.97, 34.17], [0.88, 3.96, 34.17], [-0.26, 0.63, 33.41], [1.84, 7.84, 33.37], [-2.37, 7.84, 33.37], [-0.27, 9.09, 33.33], [0.9, 5.75, 32.57], [-1.42, 5.75, 32.57], [-0.26, 10.77, 31.78], [0.95, 2.72, 31.36], [-1.48, 2.74, 31.37], [1.84, 4.85, 30.61], [-2.37, 4.86, 30.62], [2.74, 6.99, 29.84], [-3.25, 6.98, 29.81], [-0.27, 4.94, 29.44], [-1.46, 9.88, 28.67], [0.87, 9.84, 28.73], [-0.23, 6.63, 27.87], [-2.32, 7.93, 27.82], [1.85, 7.88, 27.84], [-0.21, 3.21, 27.82], [-3.38, 5.37, 27.02], [2.78, 5.71, 27.08], [-0.18, 4.88, 26.32], [0.81, 9.18, 25.96], [-1.48, 8.96, 25.84], [1.83, 5.04, 25.2]], "largest_force_eV_per_A": 0.039}, "notes_on_the_results": {"warnings": ["Alone, the slab of IrP₃ has states deep in its gap, as a face that isn't fully reconstructed does. Its bare levels, the dipole and the work may therefore be far from a real surface's, and so may the line-up where the crystals hardly bond.", "The joined cell has rearranged, moving an atom of Li in Li₂Se by 1.9 Å, and another search could end elsewhere."]}, "run_times": ["structure search with the learned potential PET-MAD and D3 (118 atoms): 395 s on 16 vCPUs (AMD EPYC).", "r²SCAN+rVV10 potentials and edges of a bulk crystal in our DFT code, 2 runs (3 to 16 atoms): 5 to 9 s each on 16 vCPUs (AMD EPYC).", "HSE06 band edges of a bulk crystal in our DFT code, 2 runs (3 to 16 atoms): 5 to 12 s each on 16 vCPUs (AMD EPYC).", "r²SCAN+rVV10 relaxation of a slab in our DFT code, 3 runs (54 to 118 atoms): 38 to 152 s each on 16 vCPUs (Intel Xeon).", "r²SCAN+rVV10 single point of a slab in our DFT code, 3 runs (54 to 118 atoms): 31 to 155 s each on 16 vCPUs (Intel Xeon)."]}